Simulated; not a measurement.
{"reaction": "Rh(C2H4)2(acac) + HCl → Rh(C2H4)2Cl + Hacac", "what": "Protolysis in the gas: the Cl of HCl takes the place of acac on Rh, and that leaves with its H.", "abbreviations": {"Hacac": "acetylacetone (enol), C5H8O2", "acac": "acetylacetonate, C5H7O2"}, "about": "One reaction of two uncharged molecules in the gas. The first is a precursor for atomic layer or chemical vapour deposition, a fragment of one or the product of its earlier exchanges, and the other a co-reactant, etchant, by-product or radical that it may meet. Such reactions run where doses overlap, and are only analogues of those on a surface. The reaction was listed by rule, so the same pair may react faster in another way, and its molecules may never have been made. Each is taken as a monomer, though some, such as BH3 and many of Al's, dimerise. Formulas show which atoms are joined, and no multiple bonds.", "method": {"program": "PySCF 2.15.1, in Gaussian basis sets with density fitting. Elements beyond Kr have scalar-relativistic core potentials, and lighter ones no relativity.", "search": "The learned potential OrbMol-v2 searched each molecule's shapes, conformers and spins. It sought the path from random guesses with the bonds half made, and by drawing the free molecules together, and followed each saddle down on both sides. Isomers of one complex are taken to interconvert freely.", "structures": "The lowest few forms of each molecule and the lowest path's saddles were relaxed in ωB97X-D3(BJ), in def2-TZVP with def2-SVP on C and H. So were that path's intermediates, and the reactants' complex and the deepest one where the potential binds them by over 34 kJ/mol, in one whole spin. That functional also gave the harmonic vibrations (by finite differences), the dipoles, the Mayer bond orders and the Hirshfeld charges, whose free atoms are spherical, spin-restricted Hartree–Fock ones.", "energies": "Single points on those structures in def2-TZVPD, with no counterpoise correction. ωB97M-V is the main method, and each molecule has the spin that is lowest in it. Open shells are unrestricted, and so is a singlet saddle, pair's complex or molecule with a partly filled d shell, where ωB97X-D3(BJ) finds that lower. Those states were tested for stability only in that functional, from which the others start. The d⁰ molecules of Cr, Ru and Os were tested too, unless a doubt says otherwise, but are taken as open shells only where all four functionals prefer that by 8 kJ/mol or more, since exact exchange favours it. Other singlet molecules are restricted and untested. r²SCAN has no exact exchange, and usually puts barriers too low. Spin–orbit coupling is left out, but for the levels of free O, OH and halogen atoms, which are from separate first-order PBE0 runs in our DFT code.", "thermal_terms": "Ideal gases at 1 bar, of rigid rotors with unscaled harmonic vibrations, each in one conformer. The entropy of modes under about 100 cm⁻¹ is damped by Grimme's formula. All the methods share these terms.", "rates": "Transition-state theory from the free reactants over each saddle, with Eckart's tunnelling. That is in series with their meeting, as hard spheres 5 Å across, and with the products' parting, by detailed balance with such a meeting (or for a single product, with its falling apart at kT/h). They're forward rates, in the limit of high pressure, with any complex in a steady state. An error of 10 kJ/mol changes one eightfold at 300 °C. The shared entropies' error can be tenfold too, and isn't in the spread."}, "known_errors": ["Against measurements on small molecules, ωB97M-V missed three of our five marks. Its reaction enthalpies are off by 7 kJ/mol on average (8%) in 27 cases with no transition metal, which passed, and by 20 (24%) in 14 with one, which missed. Its 16 rates of abstraction are off threefold on average, which passed. Its 12 other rates are off twentyfold, and their changes between like cases by 106%, which missed. The worst are its only two of transition metals: Ti(NMe2)4 with NH3 is ten million times too slow, for no known reason, and Fe(CO)4 with H2, which changes spin, 20,000 times too fast. Its 20 activation energies are off by 7 kJ/mol (42%), which missed. In that order CCSD(T), which lacks that Ti case, is off by 6%, 16%, elevenfold, eightfold and 21%. Four more cases have no calculated rate. Nearly all the rates are of silanes and germanes, and none is of Mo, W, Ru, Rh or Ir, nor of an exchange between centres, a silylation, an addition to an oxo or a transfer of O.", "In 47 random cases with a rate, most of them small, a separate search from other random starts gave one over ten times higher in 1 (2%), by 300,000 times, and over ten times lower in 2.", "DFT refines only the potential's lowest saddle for a stage, unless that fails. "], "molecules": {"Rh(C2H4)2(acac)": {"spin": "singlet", "reacting_bonds": ["Rh–O 2.05 Å, order 0.36; summed over that group's 2 donor atoms, 0.72"], "charges_e": ["Rh +0.36"], "dipole_D": 1.29, "symmetry_number": 2}, "HCl": {"spin": "singlet", "reacting_bonds": ["H–Cl 1.28 Å, order 0.99"], "dipole_D": 1.26, "symmetry_number": 1}, "Rh(C2H4)2Cl": {"spin": "singlet", "reacting_bonds": ["Rh–Cl 2.27 Å, order 0.83"], "charges_e": ["Rh +0.38"], "dipole_D": 4.75, "symmetry_number": 1}, "Hacac": {"spin": "singlet", "reacting_bonds": ["H–O 1.01 Å, order 0.86"], "dipole_D": 3.23, "symmetry_number": 1}}, "reaction_enthalpy_at_298_K_kJ_mol": {"ωB97M-V": 57.6, "PW6B95-D3(BJ)": 49.5, "PBE0-D3(BJ)": 44.0, "r²SCAN-D4": 56.9, "range": "13.6 kJ/mol, 26% of their mean size", "signs": "agree"}, "of_which_zero_point_kJ_mol": 9.2, "reaction_entropy_at_298_K_J_mol_K": 56.1, "ωB97M-V_reaction_free_energy_at_1_bar_kJ_mol": {"100 °C": 36.3, "200 °C": 30.5, "300 °C": 24.8, "400 °C": 19.2}, "paths": [{"whole_spin": "singlet", "tries": 208, "path": "The lowest found. A lower one may exist.", "stages": [{"saddle_between": "the reactants' complex and the products' complex, by descents on the potential, whose saddle is like this one", "imaginary_mode_cm-1": "590i", "enthalpy_over_the_free_reactants_at_298_K_kJ_mol": {"ωB97M-V": 22.5, "PW6B95-D3(BJ)": 24.2, "PBE0-D3(BJ)": 15.9, "r²SCAN-D4": 12.6, "range": "11.6 kJ/mol, 62% of their mean size", "signs": "agree"}, "of_which_zero_point_kJ_mol": -0.7, "entropy_at_298_K_J_mol_K": -138.0, "parting": ["Rh–O 2.08 Å, order 0.29; summed over that group's 2 donor atoms, 0.51", "H–Cl 1.53 Å, order 0.56"], "forming": ["Rh–Cl 2.77 Å, order 0.34", "H–O 1.22 Å, order 0.38"], "charge_on_the_first_reactants_atoms_e": 0.2, "structure_Å": "Rh 0.00 0.00 0.00; C 0.83 -1.56 -1.15; H 1.84 -1.69 -0.76; H 0.77 -1.38 -2.23; C -0.27 -2.05 -0.45; H -1.22 -2.24 -0.95; H -0.13 -2.57 0.51; C -0.54 0.91 -1.78; H -0.20 0.41 -2.69; H -0.25 1.97 -1.72; C -1.69 0.45 -1.08; H -2.24 -0.41 -1.46; H -2.28 1.16 -0.50; C 0.21 3.83 2.11; H -0.10 3.65 3.15; H 1.02 4.57 2.12; H -0.65 4.21 1.55; C 0.66 2.51 1.53; O -0.16 1.90 0.81; C 2.01 2.09 1.83; H 2.66 2.85 2.27; C 2.57 0.85 1.63; C 4.03 0.61 1.88; H 4.48 0.21 0.96; H 4.14 -0.17 2.66; H 4.56 1.52 2.19; O 1.91 -0.23 1.25; Cl -0.36 -0.74 2.65; H 1.01 -0.49 2.02"}], "lowest_complexes_found": [{"what": "the products' complex", "enthalpy_over_the_free_reactants_at_298_K_kJ_mol": {"ωB97M-V": -41.1, "PW6B95-D3(BJ)": -40.7, "PBE0-D3(BJ)": -45.9, "r²SCAN-D4": -41.9, "range": "5.2 kJ/mol, 12% of their mean size", "signs": "agree"}, "entropy_at_298_K_J_mol_K": -126.5, "parting": ["Rh–O 2.14 Å, order 0.18", "H–Cl 4.12 Å, order 0.00"], "forming": ["Rh–Cl 2.33 Å, order 0.74", "H–O 1.00 Å, order 0.90"], "charge_on_the_first_reactants_atoms_e": 0.23}]}], "rates": {"°C": [100, 200, 300, 400], "log10_rate_constant_cm3_per_molecule_and_s": {"ωB97M-V": [-16.8, -16.0, -15.4, -15.0], "PW6B95-D3(BJ)": [-17.0, -16.2, -15.6, -15.2], "PBE0-D3(BJ)": [-15.9, -15.3, -14.8, -14.5], "r²SCAN-D4": [-15.5, -14.9, -14.5, -14.3], "range": [1.5, 1.3, 1.1, 0.9]}, "ωB97M-V_log10_chance_per_collision": [-7.4, -6.6, -6.1, -5.8], "ωB97M-V_limited_at_300_°C_by": "a saddle", "ωB97M-V_tunnelling_factor_at_the_highest_saddle": [1.0, 1.0, 1.0, 1.0]}, "run_times": ["search over shapes, conformers and spins, with the learned potential OrbMol-v2 (27 atoms): 146 s on 16 vCPUs (AMD EPYC).", "ωB97X-D3(BJ) relaxations and vibrations, and single points in four functionals, in PySCF (27 atoms): 2,553 s on 16 vCPUs (Intel Xeon).", "search over shapes, conformers and spins, with the learned potential OrbMol-v2, 3 runs (2 to 15 atoms): 10 to 67 s each on 4 vCPUs (AMD EPYC, Intel Xeon).", "ωB97X-D3(BJ) relaxations and vibrations, and single points in four functionals, in PySCF (2 atoms): 8 s on 4 vCPUs (AMD EPYC).", "ωB97X-D3(BJ) relaxations and vibrations, and single points in four functionals, in PySCF, 2 runs (14 to 15 atoms): 399 to 761 s each on 8 vCPUs (AMD EPYC).", "search for a reaction's path, with the learned potential OrbMol-v2, 2 runs (29 atoms): 1,617 to 2,132 s each on 16 vCPUs (AMD EPYC).", "ωB97X-D3(BJ) saddle search and vibrations, and single points in four functionals, in PySCF (29 atoms): 3,614 s on 16 vCPUs (AMD EPYC).", "ωB97X-D3(BJ) relaxation of a complex, its vibrations, and single points in four functionals, in PySCF (29 atoms): 4,121 s on 16 vCPUs (AMD EPYC)."]}